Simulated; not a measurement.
{"formula": "La2TeS2", "space_group": "P-3m1", "property": "Bader charges", "method": {"name": "r²SCAN+rVV10, with Bader's analysis of the density", "program": "our DFT code", "known_error": "In our tests on over 100 crystals, our DFT code's and VASP's mean charges of an element differed by 0.01 e in the median, and by about 0.3 e at most, in perchlorates, where our DFT code's match a calculation with all the electrons."}, "notes": ["A Bader charge is not an oxidation state: in a salt it's usually smaller, and in an alloy it also counts how the atoms share the space.", "Our own script averages the atoms' charges, and gives any maximum of the density on a bond between two like atoms of a non-metal or metalloid to those atoms.", "The values leave out spin–orbit coupling.", "The remaining notes are on the crystal's structure and ground state.", "The gap in r²SCAN+rVV10 is typically 20 to 30% too narrow, by our tests."], "values": {"mean_charges_e": {"La": 1.88, "Te": -1.24, "S": -1.26}, "mean_basin_volumes_Å3": {"La": 22.2, "Te": 45.4, "S": 30.4}}, "structure": {"cell": {"a": 4.72, "c": 7.802}, "sites": [["La", "2d", "1/3", "2/3", 0.2658], ["Te", "1a", 0, 0, 0], ["S", "2d", "1/3", "2/3", 0.6365]], "relaxed_in": "r²SCAN+rVV10", "starting_structure": "a guess, made by putting other elements into another crystal's structure, and relaxing or resizing it with learned potentials"}, "ground_state": {"method": "r²SCAN+rVV10", "program": "our DFT code", "energy_above_hull_meV_per_atom": 0, "magnetic_order": "none"}, "run_times": {"this_property": ["Our DFT code, r²SCAN+rVV10 single point with Bader charges (5 atoms, 288 k-points): 10 s on 4 vCPUs (AMD EPYC)."]}}